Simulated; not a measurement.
{"formula": "Ag2Ta2O3F6", "space_group": "P2_12_12_1", "property": "Bader charges", "method": {"name": "r²SCAN, with Bader's analysis of the density", "program": "our DFT code", "known_error": "In our tests on over 100 crystals, our DFT code's and VASP's mean charges of an element differed by 0.01 e in the median, and by about 0.3 e at most, in perchlorates, where our DFT code's match a calculation with all the electrons."}, "notes": ["A Bader charge is not an oxidation state: in a salt it's usually smaller, and in an alloy it also counts how the atoms share the space.", "Our own script averages the atoms' charges, and gives any maximum of the density on a bond between two like atoms of a non-metal or metalloid to those atoms.", "The values leave out spin–orbit coupling.", "The remaining notes are on the crystal's structure and ground state.", "r²SCAN puts Cu's and Ag's filled d levels too high, so such a compound's gap is typically 1 to 2 eV too narrow, and can close.", "With spin–orbit coupling a gap in r²SCAN is usually too narrow, so it needn't be nearer the real one than the gap without."], "caution": "The crystal's structure or ground state is in some doubt; see the notes after the results.", "structure": {"cell": {"a": 5.619, "b": 9.096, "c": 14.398}, "sites": [["Ag", "4a", -0.0346, 0.1841, 0.4024], ["Ag", "4a", 0.0373, 0.5664, 0.8281], ["Ta", "4a", 0.0548, 0.02, 0.9493], ["Ta", "4a", 0.0541, 0.273, 0.1537], ["O", "4a", -0.0602, 0.6789, 0.4638], ["O", "4a", 0.1557, 0.9308, 0.3868], ["O", "4a", 0.1621, 0.6077, 0.6348], ["F", "4a", 0.0366, 0.8304, 0.8835], ["F", "4a", 0.0568, 0.3512, 0.2832], ["F", "4a", 0.2462, 0.1157, 0.2056], ["F", "4a", 0.2222, 0.6656, 0.3022], ["F", "4a", 0.2509, 0.902, 0.0393], ["F", "4a", 0.214, 0.4319, 0.4789]], "relaxed_in": "r²SCAN", "starting_structure": "a guess, made by putting other elements into another crystal's structure, and relaxing or resizing it with learned potentials"}, "values": {"mean_charges_e": {"Ag": 0.84, "Ta": 3.16, "O": -1.21, "F": -0.73}, "mean_basin_volumes_Å3": {"Ag": 19.3, "Ta": 8.9, "O": 15.1, "F": 13.6}}, "ground_state": {"method": "r²SCAN", "program": "our DFT code", "energy_above_hull_meV_per_atom": 0, "magnetic_order": "none"}, "notes_on_the_results": {"notes": ["The remaining notes are on the crystal's structure and ground state.", "The crystal's relaxation moved far from the starting structure.", "The ground state's band edges weren't searched for again with spin–orbit coupling, so its gap with that may be too wide."]}, "run_times": {"this_property": ["Our DFT code, r²SCAN single point with Bader charges (52 atoms, 60 k-points): 1.8 min on 16 vCPUs (Intel Xeon)."]}}